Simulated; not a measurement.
{"reaction": "RhCl(CO) + H2 → RhH2Cl(CO)", "what": "Oxidative addition in the gas: the metal inserts into the H–H bond of H2.", "about": "One reaction of two uncharged molecules in the gas. The first is a precursor for atomic layer or chemical vapour deposition, a fragment of one or the product of its earlier exchanges, and the other a co-reactant, etchant, by-product or radical that it may meet. Such reactions run where doses overlap, and are only analogues of those on a surface. The reaction was listed by rule, so the same pair may react faster in another way, and its molecules may never have been made. Each is taken as a monomer, though some, such as BH3 and many of Al's, dimerise. Formulas show which atoms are joined, and no multiple bonds.", "method": {"program": "PySCF 2.15.1, in Gaussian basis sets with density fitting. Elements beyond Kr have scalar-relativistic core potentials, and lighter ones no relativity.", "search": "The learned potential OrbMol-v2 searched each molecule's shapes, conformers and spins. It sought the path from random guesses with the bonds half made, and by drawing the free molecules together, and followed each saddle down on both sides. Isomers of one complex are taken to interconvert freely.", "structures": "The lowest few forms of each molecule and the lowest path's saddles were relaxed in ωB97X-D3(BJ), in def2-TZVP with def2-SVP on C and H. So were that path's intermediates, and the reactants' complex and the deepest one where the potential binds them by over 34 kJ/mol, in one whole spin. That functional also gave the harmonic vibrations (by finite differences), the dipoles, the Mayer bond orders and the Hirshfeld charges, whose free atoms are spherical, spin-restricted Hartree–Fock ones.", "energies": "Single points on those structures in def2-TZVPD, with no counterpoise correction. ωB97M-V is the main method, and each molecule has the spin that is lowest in it. Open shells are unrestricted, and so is a singlet saddle, pair's complex or molecule with a partly filled d shell, where ωB97X-D3(BJ) finds that lower. Those states were tested for stability only in that functional, from which the others start. The d⁰ molecules of Cr, Ru and Os were tested too, unless a doubt says otherwise, but are taken as open shells only where all four functionals prefer that by 8 kJ/mol or more, since exact exchange favours it. Other singlet molecules are restricted and untested. r²SCAN has no exact exchange, and usually puts barriers too low. Spin–orbit coupling is left out, but for the levels of free O, OH and halogen atoms, which are from separate first-order PBE0 runs in our DFT code.", "CCSD(T)": "On restricted Hartree–Fock orbitals with a frozen core, in def2-TZVPP, plus MP2's change on going to def2-QZVPP. It isn't extrapolated to a complete basis. Transition metals' outer s and p shells, and the d shells of Ga to Br and In to I, are correlated in these valence bases with no counterpoise correction, which overbinds their saddles and complexes (by up to 26 kJ/mol, or 39%, in a few tests in MP2).", "thermal_terms": "Ideal gases at 1 bar, of rigid rotors with unscaled harmonic vibrations, each in one conformer. The entropy of modes under about 100 cm⁻¹ is damped by Grimme's formula. All the methods share these terms."}, "known_errors": ["Against measurements on small molecules, ωB97M-V missed three of our five marks. Its reaction enthalpies are off by 7 kJ/mol on average (8%) in 27 cases with no transition metal, which passed, and by 20 (24%) in 14 with one, which missed. Its 16 rates of abstraction are off threefold on average, which passed. Its 12 other rates are off twentyfold, and their changes between like cases by 106%, which missed. The worst are its only two of transition metals: Ti(NMe2)4 with NH3 is ten million times too slow, for no known reason, and Fe(CO)4 with H2, which changes spin, 20,000 times too fast. Its 20 activation energies are off by 7 kJ/mol (42%), which missed. In that order CCSD(T), which lacks that Ti case, is off by 6%, 16%, elevenfold, eightfold and 21%. Four more cases have no calculated rate. Nearly all the rates are of silanes and germanes, and none is of Mo, W, Ru, Rh or Ir, nor of an exchange between centres, a silylation, an addition to an oxo or a transfer of O.", "In 47 random cases with a rate, most of them small, a separate search from other random starts gave one over ten times higher in 1 (2%), by 300,000 times, and over ten times lower in 2.", "DFT refines only the potential's lowest saddle for a stage, unless that fails. "], "molecules": {"RhCl(CO)": {"spin": "triplet", "other_spins_over_it_kJ_mol": {"singlet, as one determinant that mixes spins (⟨S²⟩ is 0.80 in ωB97M-V), so the pure spin's gap can be twice this": {"ωB97M-V": 21.3, "PW6B95-D3(BJ)": 18.3, "PBE0-D3(BJ)": 21.6, "r²SCAN-D4": 25.5}}, "charges_e": ["Rh +0.40"], "dipole_D": 4.34, "symmetry_number": 1}, "H2": {"spin": "singlet", "reacting_bonds": ["H–H 0.76 Å, order 1.00"], "dipole_D": 0.0, "symmetry_number": 2}, "RhH2Cl(CO)": {"spin": "singlet", "reacting_bonds": ["Rh–H 1.50 Å, order 0.96"], "charges_e": ["Rh +0.33"], "dipole_D": 3.48, "symmetry_number": 1}}, "the_parted_bond_in_the_product": "H–H 1.98 Å, order 0.02", "reaction_enthalpy_at_298_K_kJ_mol": {"ωB97M-V": -103.6, "PW6B95-D3(BJ)": -106.6, "PBE0-D3(BJ)": -117.5, "r²SCAN-D4": -147.4, "CCSD(T)": -134.4, "range": "43.8 kJ/mol, 36% of their mean size", "signs": "agree"}, "of_which_zero_point_kJ_mol": 16.8, "reaction_entropy_at_298_K_J_mol_K": -115.1, "ωB97M-V_reaction_free_energy_at_1_bar_kJ_mol": {"100 °C": -60.7, "200 °C": -49.1, "300 °C": -37.3, "400 °C": -25.5}, "doubts": ["A single product has to lose its energy in collisions, so at a reactor's low pressure the rate can be far lower, or the product may fall apart in another way.", "Some of these results are doubtful; see the notes after them."], "notes_on_the_results": {"doubts": ["The singlet saddle mixes spins (⟨S²⟩ is 0.80 in ωB97M-V, for 0), so one determinant describes it poorly, and nothing was projected out.", "The rate is the singlet path's, which the reactants in their lowest spins can reach only by a change of spin. That crossing wasn't calculated, and can make it far slower."]}, "run_times": ["search over shapes, conformers and spins, with the learned potential OrbMol-v2, 3 runs (2 to 6 atoms): 12 to 24 s each on 4 vCPUs (Intel Xeon).", "ωB97X-D3(BJ) relaxations and vibrations, and single points in four functionals, in PySCF, 2 runs (4 to 6 atoms): 345 to 934 s each on 16 vCPUs (AMD EPYC, Intel Xeon).", "ωB97X-D3(BJ) relaxations and vibrations, and single points in four functionals, in PySCF (2 atoms): 8 s on 4 vCPUs (AMD EPYC).", "search for a reaction's path, with the learned potential OrbMol-v2, 4 runs (6 atoms): 88 to 145 s each on 16 vCPUs (AMD EPYC, Intel Xeon).", "ωB97X-D3(BJ) saddle search and vibrations, and single points in four functionals, in PySCF, 3 runs (6 atoms): 1,215 to 2,536 s each on 4 vCPUs (Intel Xeon).", "CCSD(T) in a triple-zeta basis, and MP2 in that and a quadruple-zeta one, in PySCF, 3 runs (4 to 6 atoms): 418 to 1,522 s each on 8 vCPUs (AMD EPYC).", "CCSD(T) in a triple-zeta basis, and MP2 in that and a quadruple-zeta one, in PySCF (2 atoms): 4 s on 4 vCPUs (AMD EPYC)."]}